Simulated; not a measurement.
{"film": "amorphous Ga–Zn oxide (Ga:Zn = 1:1)", "defect": "an added O₂ molecule", "series": "O₂ molecules in amorphous Ga–Zn oxide (Ga:Zn = 1:1), from site to site", "method": "Plane-wave PAW DFT in our DFT code, at the one k-point (¼, ¼, ¼) and at the film's own fixed lattice. r²SCAN found the structures, with the middle of a smooth cutoff at 330 eV in the searches and then at 540 eV. HSE06, DD-PBE0 and HISS are single points at those structures, at 510 eV. DD-PBE0 has 1/ε∞ = 0.306 of exact exchange, by the film's calculated ε∞, and HISS is a double range-separated hybrid. An even number of electrons was relaxed without spin, and then tested for a lower magnetic state in r²SCAN, but not in the hybrids. \"HSE06, relaxed\" is no single point, but has each structure converged again in HSE06. At each charge DFT relaxed starting structures about the site. Where a first round of those gave a form of the wanted sort, with an even number of electrons, a learned potential proposed more. The lowest form of that sort was taken, which needn't be the lowest in the cell. Where hops were searched, it then settled, step by step, into any lower minimum that it reaches with its charge kept, either over less than 0.2 eV or, if that minimum is no hop away, by a way no higher than its lowest hop. The film wasn't annealed about it. The two added O stay bonded: as a molecule at 0, a superoxide at −1 and a peroxide at −2. Unlike other even forms, the molecule was relaxed with spin, as a triplet, and has to keep at least 1.4 of its spin of 2 on its own atoms. Two separate added O may lie lower, and so may the charge −4, as two oxide ions. The first starts lay within about 3.5 Å of the chosen O, and were followed wherever they relaxed to. No dispersion correction was added, which would lower a molecule's energy in the film. Its turning and rattling are treated as harmonic vibrations, which is crude in a wide void. A hop moves the defect by over 1.5 Å, or changes which anions are bonded to each other. It keeps its charge all the way, and in r²SCAN has a barrier back of at least 0.15 eV. Ways on which the charge leaves for a band weren't aimed at, and don't count. A hop may only cross the void that it's in, and leaving that can take several times as much, so the lowest doesn't show how mobile it is. It starts beside its cell's widest void, so the barriers to leaving that are probably higher than those between narrower places. Only the triplet's moves to other voids were aimed at, and at most sites only to those in which the molecule has at least 1.6 of its spin. That shuts out narrow voids, and any where it shares its spin with the film's O. A way counts if it keeps 1.4 at every minimum, though it may have less at a saddle. Splitting, or bonding to the film's O as a singlet, may be easier. A hop's barrier is r²SCAN's highest saddle over the start, with no zero-point energy or correction for images. Where it has several, those within 0.1 eV of that one were tested too, and some lower ones, as where its prefactor is large. Its rate adds the waiting time over any of them that lengthens the wait by a quarter or more in some method. An untested one may still be the slowest. A rate is along that one way, and counts no time in any minimum but the start. A hop's end may fall further. A single hop may be undone, so these aren't the activation energies of diffusion. Climbing-image nudged elastic bands (NEBs) ran towards the likeliest neighbouring minima. A saddle was sought at each hump, and any that converged was relaxed down both sides, until saddles, or NEBs with no hump, joined the two ends, or a few rounds had run. The lowest hops found are given, with each sort of end in turn. Rates are from harmonic transition-state theory with quantum modes and no thermal expansion, times Skodje and Truhlar's tunnelling factor for a parabolic barrier. A prefactor is one saddle's rate divided by exp(−barrier/kT), so it includes the zero-point energy, which the barrier leaves out. Every method's rate has r²SCAN's prefactor, in which any other mode within 15 cm⁻¹ of zero counts as 15. The modes are the whole cell's, at the lower cutoff. Structures and charges are r²SCAN's. A way that was still unjoined after a few rounds of NEBs was dropped, unless those put it under every joined hop, in which case more were run. In, Ga and Zn count as bonded to O, F or N within 2.65, 2.35 and 2.5 Å, and to Cl within 0.35 more. Two anions are bonded within 2.1 Å, or 2.3 with Cl. A metal's count of O leaves out an added O₂. Its bond to O is broken or made if it passes that length by 0.15 Å on both sides.", "film's_making": "The film is modelled by 8 cubic, periodic and stoichiometric cells of 162 atoms, with no surface and no hydrogen of their own. A learned potential cooled each from a melt, at 10 K/ps from 1,900 to 700 K, at no pressure. r²SCAN relaxed the cells to zero pressure, though a cube keeps a shear stress of about 1 GPa, and aged them: it put a vacancy (neutral, and +2) or a proton at each O, or a hydride beside each metal atom, relaxed, undid that and relaxed again, and kept any form that was over 0.04 eV lower with no O–O or metal–metal bond. A wider search can still find lower ones. A sputtered or ALD film isn't made so, and its structure may differ.", "known_errors": "At 14 sites of seven such defects in two compositions, r²SCAN's search was repeated with about twice the starts and paths. Two, of F and Cl in an O's place, found lower starts and hadn't ended. Of the others' 14 lowest barriers, eight stayed within 0.05 eV, and six fell, by 3 to 23%, so a lower hop is often missed. Converged again in cells four times as large, in r²SCAN at the lower cutoff, 13 barriers moved by 0.06 eV (root mean square; 4% of their mean), and one of them by about 20%. Another, which moves 26 atoms, didn't converge there. At the same structures, 94 r²SCAN barriers, none of them O₂'s, differed in VASP by 0.05 eV (root mean square; 4% of their mean), and the oxide ion's by 9%. Against the RPA at the same structures, 131 barriers of F, Cl, N₂ and the oxide ion differed by 8% in r²SCAN, 4% in HSE06, 5% in DD-PBE0 and 14% in HISS (root mean squares, over their mean of 1.3 eV). These defects' prefactors weren't tested, and nor was the harmonic approximation.", "lab_check": "We know of no measured barrier or rate that is surely this defect's, so these values are unchecked.", "cell": {"atoms": "Ga36 Zn36 O90", "side_Å": 12.71, "film's_density_g/cm³": 5.17}, "site": "cell 3, site 139, an O that was chosen beside its cell's widest void", "charges": [{"charge": "0", "start": {"it_is": "a triplet O₂ molecule", "bonds": ["O–O at 1.207 Å"], "its_anions": [{"atom": "O", "its_metals_(and_how_many_O_each_has)": "none", "Bader_charge_e": -0.04, "spin": 0.94}, {"atom": "O", "its_metals_(and_how_many_O_each_has)": "none", "Bader_charge_e": -0.06, "spin": 0.92}]}, "other_charges'_lowest_forms,_with_electrons_at_the_conduction_edge": {"−1": {"away_Å": 5.8, "over_this_start,_with_that_move_but_no_barrier_eV": {"r²SCAN": -0.86, "HSE06": -1.03, "DD-PBE0": -1.55, "HISS": -1.39, "HSE06, relaxed": -1.08}}, "−2": {"away_Å": 5.5, "over_this_start,_with_that_move_but_no_barrier_eV": {"r²SCAN": -1.4, "HSE06": -1.93, "DD-PBE0": -3.01, "HISS": -2.82, "HSE06, relaxed": -1.98}}}, "search": "12 relaxations at neighbouring places, 6 NEBs and 5 saddles, some of which may be the same", "hops": [{"hop": "O₂ moves to another place", "its_move_Å": 5.52, "saddles_on_the_way": 1, "film's_change": {"furthest_move": "O by 5.81 Å", "move_over_0.5_Å": "3 O"}, "saddle": {"its_unstable_mode_moves_most": "O", "bonds": ["O–O at 1.229 Å"], "its_anions": [{"atom": "O", "its_metals_(and_how_many_O_each_has)": "Zn at 2.23 Å (4 O)", "Bader_charge_e": -0.12, "spin": 0.82}, {"atom": "O", "its_metals_(and_how_many_O_each_has)": "none", "Bader_charge_e": -0.08, "spin": 0.9}], "atoms_within_3.5_Å_of_the_moving_O_xyz": "O 0.00 0.00 0.00; O -0.87 0.50 -0.72; O 1.11 -1.47 -1.59; Zn 1.51 1.93 -0.52; O -2.09 -0.28 1.44; Zn -1.30 1.50 1.71; O 2.59 0.45 0.05; O 0.15 2.53 0.75; Zn -2.50 -1.00 -0.49; Zn -0.91 -1.55 2.37; Zn 0.34 -0.18 -2.97; Ga 2.66 -1.17 -0.76; O 0.86 1.52 -2.45; O -1.24 -1.22 -2.62; Ga -0.27 -2.64 -1.74", "imaginary_wavenumber_cm⁻¹": 76}, "end": {"it_is": "a triplet O₂ molecule", "bonds": ["O–O at 1.225 Å"], "its_anions": [{"atom": "O", "its_metals_(and_how_many_O_each_has)": "none", "Bader_charge_e": 0.0, "spin": 0.94}, {"atom": "O", "its_metals_(and_how_many_O_each_has)": "Zn at 2.20 Å (4 O)", "Bader_charge_e": -0.19, "spin": 0.78}]}, "end_over_the_start_eV": {"r²SCAN": -0.17, "HSE06": -0.02, "DD-PBE0": 0.02, "HISS": 0.09, "HSE06, relaxed": -0.04}, "barrier_eV": {"r²SCAN": 1.24, "HSE06": 1.47, "DD-PBE0": 1.5, "HISS": 1.58, "HSE06, relaxed": 1.45}, "barrier's_range_across_methods": {"eV": 0.34, "percent_of_their_mean": 24}, "zero-point_change_eV": 0.0, "rates": {"100 °C": {"prefactor_THz": 0.89, "log10_of_the_rate_per_second": {"r²SCAN": -4.8, "HSE06": -7.9, "DD-PBE0": -8.3, "HISS": -9.4, "HSE06, relaxed": -7.6}, "range_in_decades": 4.6}, "250 °C": {"prefactor_THz": 0.83, "log10_of_the_rate_per_second": {"r²SCAN": 0.0, "HSE06": -2.2, "DD-PBE0": -2.5, "HISS": -3.3, "HSE06, relaxed": -2.0}, "range_in_decades": 3.3}, "400 °C": {"prefactor_THz": 0.8, "log10_of_the_rate_per_second": {"r²SCAN": 2.6, "HSE06": 0.9, "DD-PBE0": 0.7, "HISS": 0.1, "HSE06, relaxed": 1.1}, "range_in_decades": 2.6}}}], "barriers_of_the_other_hops_that_were_found,_in_r²SCAN_at_the_lower_cutoff_eV": [2.56], "notes": ["r²SCAN's search also met a minimum 0.17 eV under the start, with the defect 5.5 Å away and 3 of the atoms moved by over 0.5 Å.", "In r²SCAN, HSE06, DD-PBE0, HISS and relaxed HSE06, another charge's lowest form lies under the top of every hop that was found, so it may sooner change its charge in a film that has free electrons. Doing so in place may take more."]}], "note_on_the_runs": "A run of rough relaxations has up to four, with the time of all and the steps of the longest.", "run_times": ["rough r²SCAN relaxations of a search, in our DFT code, 3 runs (164 atoms): 704 to 2,329 s each on 8 vCPUs (Intel Xeon).", "rough r²SCAN bands, with their saddles and descents, in our DFT code, 6 runs (164 atoms): 530 to 4,458 s each on 8 vCPUs (AMD EPYC, AMD EPYC 9755).", "r²SCAN saddle search and single point, in our DFT code (164 atoms): 794 s on 16 vCPUs (Intel Xeon 6975P-C).", "single points in HSE06, DD-PBE0, HISS, with the search for lower states, in our DFT code, 2 runs (164 atoms): 203 to 205 s each on one H100.", "HSE06 saddle search and single point, in our DFT code (164 atoms): 79 s on one H100.", "r²SCAN relaxation and single point, in our DFT code (164 atoms): 348 s on 16 vCPUs (AMD EPYC).", "HSE06 relaxation and single point, in our DFT code (164 atoms): 70 s on one H100.", "the whole cell's rough r²SCAN force constants, by finite differences, in our DFT code, 2 runs (164 atoms): 263 to 283 s each on one H100."]}